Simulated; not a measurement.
{"series": "Diffusion of Cr along grain boundaries of Au (fcc)", "what_changes": "the boundary", "about": "These values are gathered from the members' own records, and the series may have further members that aren't given here. A pair of members is compared in the methods that have both. The methods disagree on it if two put it in opposite orders, each by more than any stated margin, and it's otherwise too close to tell if one is within that margin. Signs are counted likewise. A percentage is null where the mean size is within the margin. Agreement between methods doesn't show that they're right.", "quantities": [{"quantity": "activation energy in the easiest direction, in eV", "methods_and_checks": ["r²SCAN forms and saddles in the DFT code, from a learned potential's search, with the other methods as single points on those structures, scaled to their own lattices. They're at 0 K, with one defect in a small periodic cell. Each activation energy counts from the lowest state in its own cell, so a boundary that binds the mover can have a higher one than the crystal and still carry more. H, B, C, N and O were made to travel only as interstitials. This sort missed its lab check, of activation energies in metals. Differences between guests in one metal were off by 0.41 eV, or 148% of their measured size. Differences between metals' self-diffusion were off by 0.50 eV, or 54% of their measured size. Most guests' measurements are of the triple product, which includes segregation, and were compared with the route's top over the guest in the perfect crystal. The median of three of our higher-energy boundaries stood for a polycrystal. Each was taken in its easiest direction, though a real polycrystal needs the harder ones too."], "members": [{"member": "Σ9 (221)[1-10] symmetric tilt boundary", "r²SCAN": 0.98, "PBEsol": 1.17, "RPBE": 0.84}, {"member": "Σ7 (321)[-111] symmetric tilt boundary", "r²SCAN": 0.83, "PBEsol": 1.01}, {"member": "Σ5 (310)[001] symmetric tilt boundary", "note": "For Cr in place of Au, with one Au vacancy, at the boundary: its highest hop along [001] moves 6 atoms at once, by 8.6 Å in all, in a cell only 7.7 Å wide, so its barrier may depend on that width. For Cr as an interstitial, or on a site beside an interstitial Au atom, at the boundary: the host can rebuild around it into a structure that is 0.16 eV lower in r²SCAN, at the relaxations' settings. That was set aside, so its forms here are only metastable, and a route through rebuilt ones might have a lower top."}]}, {"quantity": "segregation energy of the lowest state, in eV (negative where it's bound)", "methods_and_checks": ["r²SCAN forms and saddles in the DFT code, from a learned potential's search, with the other methods as single points on those structures, scaled to their own lattices. They're at 0 K, with one defect in a small periodic cell. Each activation energy counts from the lowest state in its own cell, so a boundary that binds the mover can have a higher one than the crystal and still carry more. H, B, C, N and O were made to travel only as interstitials. This sort missed its lab check, of activation energies in metals. Differences between guests in one metal were off by 0.41 eV, or 148% of their measured size. Differences between metals' self-diffusion were off by 0.50 eV, or 54% of their measured size. Most guests' measurements are of the triple product, which includes segregation, and were compared with the route's top over the guest in the perfect crystal. The median of three of our higher-energy boundaries stood for a polycrystal. Each was taken in its easiest direction, though a real polycrystal needs the harder ones too."], "members": [{"member": "Σ9 (221)[1-10] symmetric tilt boundary", "r²SCAN": 0.0, "PBEsol": 0.0, "RPBE": 0.0}, {"member": "Σ7 (321)[-111] symmetric tilt boundary", "r²SCAN": 0.0, "PBEsol": -0.01, "RPBE": -0.01}, {"member": "Σ5 (310)[001] symmetric tilt boundary", "note": "For Cr in place of Au, with one Au vacancy, at the boundary: its highest hop along [001] moves 6 atoms at once, by 8.6 Å in all, in a cell only 7.7 Å wide, so its barrier may depend on that width. For Cr as an interstitial, or on a site beside an interstitial Au atom, at the boundary: the host can rebuild around it into a structure that is 0.16 eV lower in r²SCAN, at the relaxations' settings. That was set aside, so its forms here are only metastable, and a route through rebuilt ones might have a lower top.", "r²SCAN": -0.01, "PBEsol": -0.02, "RPBE": -0.01}], "agreement": {"margin": 0.05, "PBEsol against r²SCAN": {"on_each_member's_sign": {"agree": 0, "disagree": 0, "too_close_to_tell": 3}, "on_each_pair's_order": {"agree": 0, "disagree": 0, "too_close_to_tell": 3}, "mean_difference": -0.00667, "mean_absolute_difference_as_percent_of_the_mean_size": null, "mean_absolute_difference_in_changes_between_members_as_percent_of_their_mean_size": null}, "RPBE against r²SCAN": {"on_each_member's_sign": {"agree": 0, "disagree": 0, "too_close_to_tell": 3}, "on_each_pair's_order": {"agree": 0, "disagree": 0, "too_close_to_tell": 3}, "mean_difference": -0.00333, "mean_absolute_difference_as_percent_of_the_mean_size": null, "mean_absolute_difference_in_changes_between_members_as_percent_of_their_mean_size": null}}}, {"quantity": "activation energy in the easiest direction less the perfect crystal's, in eV", "methods_and_checks": ["r²SCAN forms and saddles in the DFT code, from a learned potential's search, with the other methods as single points on those structures, scaled to their own lattices. They're at 0 K, with one defect in a small periodic cell. Each activation energy counts from the lowest state in its own cell, so a boundary that binds the mover can have a higher one than the crystal and still carry more. H, B, C, N and O were made to travel only as interstitials. This sort missed its lab check, of activation energies in metals. Differences between guests in one metal were off by 0.41 eV, or 148% of their measured size. Differences between metals' self-diffusion were off by 0.50 eV, or 54% of their measured size. Most guests' measurements are of the triple product, which includes segregation, and were compared with the route's top over the guest in the perfect crystal. The median of three of our higher-energy boundaries stood for a polycrystal. Each was taken in its easiest direction, though a real polycrystal needs the harder ones too."], "members": [{"member": "Σ9 (221)[1-10] symmetric tilt boundary", "r²SCAN": -0.25, "PBEsol": -0.43, "RPBE": -0.25}, {"member": "Σ7 (321)[-111] symmetric tilt boundary", "r²SCAN": -0.4, "PBEsol": -0.59}, {"member": "Σ5 (310)[001] symmetric tilt boundary", "note": "For Cr in place of Au, with one Au vacancy, at the boundary: its highest hop along [001] moves 6 atoms at once, by 8.6 Å in all, in a cell only 7.7 Å wide, so its barrier may depend on that width. For Cr as an interstitial, or on a site beside an interstitial Au atom, at the boundary: the host can rebuild around it into a structure that is 0.16 eV lower in r²SCAN, at the relaxations' settings. That was set aside, so its forms here are only metastable, and a route through rebuilt ones might have a lower top."}]}, {"quantity": "activation energy of that mover's dilute flux in the easiest direction less the perfect crystal's, in eV (with the segregation energy counted)", "methods_and_checks": ["r²SCAN forms and saddles in the DFT code, from a learned potential's search, with the other methods as single points on those structures, scaled to their own lattices. They're at 0 K, with one defect in a small periodic cell. Each activation energy counts from the lowest state in its own cell, so a boundary that binds the mover can have a higher one than the crystal and still carry more. H, B, C, N and O were made to travel only as interstitials. This sort missed its lab check, of activation energies in metals. Differences between guests in one metal were off by 0.41 eV, or 148% of their measured size. Differences between metals' self-diffusion were off by 0.50 eV, or 54% of their measured size. Most guests' measurements are of the triple product, which includes segregation, and were compared with the route's top over the guest in the perfect crystal. The median of three of our higher-energy boundaries stood for a polycrystal. Each was taken in its easiest direction, though a real polycrystal needs the harder ones too."], "members": [{"member": "Σ9 (221)[1-10] symmetric tilt boundary", "r²SCAN": -0.25, "PBEsol": -0.43, "RPBE": -0.25}, {"member": "Σ7 (321)[-111] symmetric tilt boundary", "r²SCAN": -0.4, "PBEsol": -0.59}, {"member": "Σ5 (310)[001] symmetric tilt boundary", "note": "For Cr in place of Au, with one Au vacancy, at the boundary: its highest hop along [001] moves 6 atoms at once, by 8.6 Å in all, in a cell only 7.7 Å wide, so its barrier may depend on that width. For Cr as an interstitial, or on a site beside an interstitial Au atom, at the boundary: the host can rebuild around it into a structure that is 0.16 eV lower in r²SCAN, at the relaxations' settings. That was set aside, so its forms here are only metastable, and a route through rebuilt ones might have a lower top."}]}]}